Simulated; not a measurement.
{"series": "Local modes of an atom on a site of Zn in wurtzite ZnO", "what_changes": "the atom, with its charge", "about": "These values are gathered from the members' own records, and the series may have further members that aren't given here. A pair of members is compared in the methods that have both. The methods disagree on it if two put it in opposite orders, each by more than any stated margin, and it's otherwise too close to tell if one is within that margin. Signs are counted likewise. A percentage is null where the mean size is within the margin. Agreement between methods doesn't show that they're right.", "quantities": [{"quantity": "the harmonic wavenumber of the highest local vibrational mode of the defect's light atoms and their neighbours, in cm⁻¹", "methods_and_checks": ["Plane-wave PAW DFT in VASP, by finite displacements, in cells of 64 to 224 sites. Each method relaxes the defect itself, on one fixed lattice. A mode counts as local only outside the host's phonon bands, so a defect with none may still vibrate faster than one whose mode lies in a gap between them. Another method's value is for the mode that is highest in r²SCAN, though it may not be that method's own highest. It's r²SCAN's value times their ratio, which may be from a smaller cell or fewer k-points. A small v is a vacancy. For modes of heavier atoms, r²SCAN passed a check against 45 measured lines in semiconductors, with none in an oxide. It found no mode for one. Its harmonic values of the rest were 2.0% off on average and 9% at worst, and its changes between defects in one host were 8% off, with the right sign in 269 of the 270 that were over 3%. HSE06 was about 2% off, and PBEsol and RPBE 3 to 4% too low."], "members": [{"member": "Li_Zn(-1)", "note": "In r²SCAN it lies in the gap between the host's phonon bands, from 269 to 379 cm⁻¹. The light atom with the largest share is Li (12%), which is nearest to O at 1.97 Å and O at 1.97 Å.", "r²SCAN": 353.0, "HSE06": 358.0, "PBEsol": 341.0, "RPBE": 352.0}, {"member": "Na_Zn(-1)", "note": "In r²SCAN no such mode was found."}, {"member": "Mg_Zn(0)", "note": "In r²SCAN it lies in the gap between the host's phonon bands, from 269 to 379 cm⁻¹. The light atom with the largest share is Mg (38%), which is nearest to O at 1.96 Å and O at 1.96 Å.", "r²SCAN": 313.0, "HSE06": 319.0, "PBEsol": 303.0, "RPBE": 310.0}, {"member": "Al_Zn(+1)", "note": "In r²SCAN it lies 19% above the host's phonon bands. The light atom with the largest share is Al (40%), which is nearest to O at 1.79 Å and O at 1.79 Å.", "r²SCAN": 697.0, "HSE06": 698.0, "PBEsol": 670.0, "RPBE": 697.0}, {"member": "Si_Zn(+2)", "note": "In r²SCAN it lies 43% above the host's phonon bands. The light atom with the largest share is Si (45%), which is nearest to O at 1.66 Å and O at 1.66 Å.", "r²SCAN": 832.0, "HSE06": 848.0, "PBEsol": 805.0, "RPBE": 827.0}, {"member": "P_Zn(+3)", "note": "In r²SCAN it lies 61% above the host's phonon bands. The light atom with the largest share is P (46%), which is nearest to O at 1.57 Å and O at 1.57 Å.", "r²SCAN": 938.0, "HSE06": 966.0, "PBEsol": 909.0, "RPBE": 919.0}], "agreement": {"margin": 10.0, "all methods": {"on_each_member's_sign": {"agree": 5, "disagree": 0}, "on_each_pair's_order": {"agree": 10, "disagree": 0}}, "HSE06 against r²SCAN": {"on_each_member's_sign": {"agree": 5, "disagree": 0}, "on_each_pair's_order": {"agree": 10, "disagree": 0}, "mean_difference": 11.2, "mean_absolute_difference_as_percent_of_the_mean_size": 1.8, "mean_absolute_difference_in_changes_between_members_as_percent_of_their_mean_size": 3.8}, "PBEsol against r²SCAN": {"on_each_member's_sign": {"agree": 5, "disagree": 0}, "on_each_pair's_order": {"agree": 10, "disagree": 0}, "mean_difference": -21.0, "mean_absolute_difference_as_percent_of_the_mean_size": 3.4, "mean_absolute_difference_in_changes_between_members_as_percent_of_their_mean_size": 3.1}, "RPBE against r²SCAN": {"on_each_member's_sign": {"agree": 5, "disagree": 0}, "on_each_pair's_order": {"agree": 10, "disagree": 0}, "mean_difference": -5.6, "mean_absolute_difference_as_percent_of_the_mean_size": 0.9, "mean_absolute_difference_in_changes_between_members_as_percent_of_their_mean_size": 2.4}}}]}